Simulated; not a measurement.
{"material": "P2₁/c SrNb₂O₆(010) on P4/nmm BiOF(001)", "family": "junctions of semiconductors and insulators", "design": {"substrate": "BiOF", "film": "SrNb2O6", "fit": 1}, "method": "One abrupt interface between two stoichiometric slabs in vacuum, at 0 K, with the film strained to the substrate. Indices are on the axes of each space group's standard setting. Each crystal was relaxed beforehand in r²SCAN+rVV10 in VASP. The learned potential PET-MAD ranked its faces and endings, and with D3 chose the arrangement, and but for magnetic metals and some other magnets set the film's thinning and inner displacements and each slab's far face, which DFT holds as they are. r²SCAN+rVV10 in our DFT code (PAW, 480 eV, dipole correction) relaxed up to 6 Å on each side of the interface, and the same atoms of each slab alone, for up to three pairs of endings. The values are those of the pair with the highest work of separation less the cost of its two cuts, which is the potential's less what the bare slabs gain in DFT. Band edges are those of the unstrained bulk crystals in HSE06, plus any spin–orbit shift, lined up by the atoms' potentials in each slab's middle, and followed to the interface along any field there. The spin–orbit shifts of BiOF are HSE06's own, on that build. They're how far the whole zone's edges move, against the mean potential, when the coupling is turned on. The spin–orbit shifts of SrNb₂O₆ are from r²SCAN in VASP.", "check_against_measurements": {"summary": "The valence offsets were compared with published measurements on 103 pairs, whatever face was measured, and the conduction offsets on 40, many of them derived from measured gaps. They were 0.91 and 0.93 eV off (root mean square). Half of the valence offsets were within 0.38 eV, but 19 missed by over 1 eV, and the worst by 3.9 eV. Sorted afterwards, those with a face that is said to be made neutral by a partly filled plane, or with a warning of a field, did no better than predicting no change, and those with a gap of over 6 eV were about 1.2 eV off. The work and the dipole are unchecked. About a fifth of the library was added after this comparison: most of its magnets, ordered alloys and semimetals, every crystal of over 24 atoms, and those with Pr, Nd or a noble gas.", "properties": {"valence offset": {"bar": "missed, with a mean error in a change of 0.92 eV, against a bar of 0.35 and 1.76 for predicting no change", "least_change_taken_as_resolved": "0.95 eV"}, "conduction offset": {"bar": "missed, with a mean error in a change of 0.70 eV, against a bar of 0.35 and 1.42 for predicting no change", "least_change_taken_as_resolved": "0.95 eV"}}}, "warnings": ["Only those faces of SrNb₂O₆ that have small cells were tried, so it may have one of lower energy.", "Nothing tests how far the two crystals would react in time, or whether this interface could be grown. Other faces, endings or oxygen contents can give very different values."], "caution": "Some of these results are doubtful; see the notes after them.", "substrate": {"formula": "BiOF", "space_group": "P4/nmm", "lattice_lengths_A": [3.729, 3.729, 6.179], "face": "(001)", "cells_in_the_ending": 1, "outer_planes_before_relaxing": "F, Bi at 0.8 Å, O₂ at 2.1 Å", "on_the_relaxed_bare_face": "each element's outermost atom lies at a depth of 0.0 Å for F, 0.8 Å for Bi and 2.1 Å for O", "hse06_gap_eV": 4.09, "r2scan_rvv10_gap_without_spin_orbit_coupling_eV": 3.78, "spin_orbit_coupling_included": true, "bare_ionisation_energy_eV": 7.47, "bare_electron_affinity_eV": 3.38}, "film": {"formula": "SrNb2O6", "space_group": "P2_1/c", "lattice_lengths_A": [7.688, 5.586, 11.003], "face": "(010)", "cells_in_the_ending": 1, "outer_planes_before_relaxing": "O₂, O₃ at 0.4 Å, SrNb₂O at 1.0 Å, SrNb₂O at 1.4 Å", "on_the_relaxed_bare_face": "each element's outermost atom lies at a depth of 0.0 Å for O, 1.0 Å for Nb and 1.2 Å for Sr", "note": "The lattice lengths are the unstrained crystal's, and the bare levels the strained film's.", "hse06_gap_eV": 4.51, "r2scan_rvv10_gap_without_spin_orbit_coupling_eV": 3.51, "spin_orbit_coupling_included": true, "bare_ionisation_energy_eV": 7.66, "bare_electron_affinity_eV": 3.15}, "fit": "1 cell of SrNb₂O₆(010) on 6 of BiOF(001), with [100] along [100], in 83.4 Å² and 234 atoms; the film is strained by +1.7% and −3.0% in the plane and +0.6% along its normal", "values": {"valence_offset_eV": 0.08, "conduction_offset_eV": 0.5, "work_of_separation_J_per_m2": 0.97, "shortest_distance_across_A": 2.19, "interface_dipole_eV": 0.27, "alignment": "between types I and II, as the two valence edges are nearly level"}, "standard_errors": {}, "definitions": {"valence_offset_eV": "The film's valence edge less the substrate's.", "conduction_offset_eV": "The film's conduction edge less the substrate's.", "work_of_separation_J_per_m2": "The energy to part the interface into two relaxed slabs, with the film still strained.", "shortest_distance_across_A": "The shortest distance between an atom of the substrate and one of the film.", "interface_dipole_eV": "How far joining raises the film's levels against the substrate's, from where a common vacuum level puts them."}, "search": ["the learned potential PET-MAD, with D3's dispersion, relaxed 32 placings, and has a work of separation of 0.99 J/m² for this one", "BiOF ends, before relaxing and in one cell of its face, in F, Bi at 0.8 Å, O₂ at 2.1 Å", "SrNb₂O₆ ends, before relaxing and in one cell of its face, in O₂, O₃ at 0.4 Å, SrNb₂O at 1.0 Å, SrNb₂O at 1.4 Å"], "other_endings": [], "bonding": "shortest distance across 2.19 Å (Nb–F, the film's atom first); contacts within 1.17 times their covalent radii and 0.7 Å of both atoms' shortest: Nb–F 2.4 per nm² at 2.19 Å, O–Bi 1.2 per nm² at 2.49 Å, Sr–F 4.8 per nm² at 2.57–2.76 Å", "structure": {"cell_A": [[7.458, 0.0, 0.0], [0.0, 11.187, 0.0], [0.0, 0.0, 50.4]], "symbols": "F Bi O O Bi F F Bi O O Bi F F Bi O O Bi F F Bi O O Bi F F Bi O O Bi F F Bi O O Bi F F Bi O O Bi F F Bi O O Bi F F Bi O O Bi F F Bi O O Bi F F Bi O O Bi F F Bi O O Bi F F Bi O O Bi F F Bi O O Bi F F Bi O O Bi F F Bi O O Bi F F Bi O O Bi F F Bi O O Bi F O O O O O Sr Nb O Nb Nb O Nb Sr O O O O O O O O O O Sr Nb O Nb Nb O Nb Sr O O O O O O O O O O Sr Nb O Nb Nb O Nb Sr O O O O O O O O O O Sr Nb O Nb Nb O Nb Sr O O O O O O O O O O Sr Nb O Nb Nb O Nb Sr O O O O O O O O O O Sr Nb O Nb Nb O Nb Sr O O O O O O O O O O Sr Nb O Nb Nb O Nb Sr O O O O O", "substrate_atoms": 108, "positions_from_the_learned_potential_A": [[2.0, 0.17, 6.71], [7.36, 1.75, 7.54], [7.44, 11.16, 8.84], [1.84, 1.85, 8.84], [1.82, 11.13, 10.13], [0.05, 1.94, 11.0], [1.86, 0.0, 12.88], [0.0, 1.86, 13.73], [0.0, 0.0, 15.03], [1.86, 1.86, 15.03], [1.86, 0.0, 16.33], [0.0, 1.86, 17.18], [2.0, 11.19, 19.07], [7.39, 1.79, 19.96], [0.02, 11.16, 21.26], [1.85, 1.92, 21.05], [1.84, 0.13, 22.66], [0.33, 1.99, 23.02], [2.0, 3.9, 6.71], [7.36, 5.47, 7.54], [7.44, 3.71, 8.84], [1.84, 5.58, 8.84], [1.82, 3.67, 10.13], [0.05, 5.67, 11.0], [1.86, 3.73, 12.88], [0.0, 5.59, 13.73], [0.0, 3.73, 15.03], [1.86, 5.59, 15.03], [1.86, 3.73, 16.33], [0.0, 5.59, 17.18], [1.95, 3.95, 19.02], [7.44, 5.61, 19.86], [7.42, 3.74, 21.16], [1.85, 5.61, 21.2], [1.84, 3.64, 22.45], [7.39, 5.86, 23.93], [2.0, 7.63, 6.71], [7.36, 9.2, 7.54], [7.44, 7.44, 8.84], [1.84, 9.3, 8.84], [1.82, 7.4, 10.13], [0.05, 9.4, 11.0], [1.86, 7.46, 12.88], [0.0, 9.32, 13.73], [0.0, 7.46, 15.03], [1.86, 9.32, 15.03], [1.86, 7.46, 16.33], [0.0, 9.32, 17.18], [1.78, 7.44, 19.07], [7.42, 9.3, 19.97], [0.0, 7.43, 21.24], [1.85, 9.3, 21.31], [1.86, 7.47, 22.44], [7.15, 8.96, 23.53], [5.73, 0.17, 6.71], [3.63, 1.75, 7.54], [3.71, 11.16, 8.84], [5.57, 1.85, 8.84], [5.55, 11.13, 10.13], [3.78, 1.94, 11.0], [5.59, 0.0, 12.88], [3.73, 1.86, 13.73], [3.73, 0.0, 15.03], [5.59, 1.86, 15.03], [5.59, 0.0, 16.33], [3.73, 1.86, 17.18], [5.53, 11.14, 19.13], [3.73, 1.77, 19.92], [3.69, 11.16, 21.28], [5.57, 1.84, 21.3], [5.59, 11.12, 22.68], [3.34, 1.99, 23.04], [5.73, 3.9, 6.71], [3.63, 5.47, 7.54], [3.71, 3.71, 8.84], [5.57, 5.58, 8.84], [5.55, 3.67, 10.13], [3.78, 5.67, 11.0], [5.59, 3.73, 12.88], [3.73, 5.59, 13.73], [3.73, 3.73, 15.03], [5.59, 5.59, 15.03], [5.59, 3.73, 16.33], [3.73, 5.59, 17.18], [5.55, 3.78, 19.04], [3.69, 5.55, 19.87], [3.73, 3.76, 21.19], [5.59, 5.56, 21.21], [5.58, 3.69, 22.44], [3.81, 5.87, 23.93], [5.73, 7.63, 6.71], [3.63, 9.2, 7.54], [3.71, 7.44, 8.84], [5.57, 9.3, 8.84], [5.55, 7.4, 10.13], [3.78, 9.4, 11.0], [5.59, 7.46, 12.88], [3.73, 9.32, 13.73], [3.73, 7.46, 15.03], [5.59, 9.32, 15.03], [5.59, 7.46, 16.33], [3.73, 9.32, 17.18], [5.73, 7.46, 19.07], [3.7, 9.35, 19.98], [3.71, 7.43, 21.24], [5.58, 9.26, 21.27], [5.57, 7.39, 22.54], [4.03, 8.96, 23.53], [3.6, 10.94, 43.69], [0.14, 10.94, 43.69], [5.6, 1.82, 43.47], [3.45, 7.85, 43.25], [0.29, 7.85, 43.25], [5.6, 4.86, 42.51], [3.8, 1.44, 42.72], [5.6, 9.61, 42.35], [7.39, 1.44, 42.72], [0.05, 9.43, 42.47], [1.87, 1.8, 42.92], [3.69, 9.43, 42.47], [1.87, 6.19, 42.26], [7.23, 3.25, 41.85], [3.97, 3.25, 41.85], [1.87, 9.79, 41.77], [7.21, 0.5, 41.19], [3.98, 0.5, 41.19], [4.03, 5.91, 41.03], [7.16, 5.91, 41.03], [1.87, 4.23, 40.61], [4.01, 8.76, 40.48], [7.18, 8.76, 40.48], [1.87, 0.37, 39.88], [3.65, 3.89, 39.93], [1.87, 7.1, 39.91], [0.09, 3.89, 39.93], [7.4, 7.14, 39.6], [5.6, 3.94, 39.73], [3.8, 7.13, 39.6], [5.59, 10.59, 39.59], [0.41, 2.33, 38.97], [3.33, 2.33, 38.97], [5.6, 6.96, 38.87], [0.26, 5.21, 38.55], [3.47, 5.22, 38.55], [3.44, 10.8, 38.17], [0.29, 10.8, 38.18], [5.6, 1.33, 37.82], [3.34, 7.91, 37.72], [0.38, 7.9, 37.71], [5.6, 5.04, 37.14], [3.82, 1.54, 37.08], [5.58, 9.52, 37.1], [7.42, 1.54, 37.08], [0.04, 9.51, 36.81], [1.88, 1.53, 36.78], [3.64, 9.51, 36.8], [1.86, 6.01, 36.74], [7.08, 3.15, 36.18], [4.12, 3.14, 36.17], [1.86, 9.72, 36.07], [7.17, 0.25, 35.71], [4.02, 0.25, 35.71], [4.02, 5.84, 35.36], [7.17, 5.85, 35.36], [1.86, 4.13, 35.0], [4.12, 8.73, 34.91], [7.08, 8.74, 34.9], [1.86, 0.42, 34.33], [3.64, 3.92, 34.27], [1.87, 7.12, 34.29], [0.04, 3.92, 34.27], [7.42, 7.14, 34.0], [5.58, 3.92, 33.97], [3.82, 7.13, 33.99], [5.6, 10.63, 33.93], [0.38, 2.31, 33.37], [3.34, 2.32, 33.35], [5.6, 6.93, 33.26], [0.29, 5.2, 32.9], [3.45, 5.21, 32.9], [3.44, 10.8, 32.55], [0.29, 10.8, 32.55], [5.6, 1.33, 32.2], [3.34, 7.91, 32.1], [0.38, 7.9, 32.09], [5.6, 5.04, 31.52], [3.82, 1.54, 31.46], [5.58, 9.52, 31.48], [7.42, 1.54, 31.46], [0.04, 9.51, 31.19], [1.88, 1.53, 31.16], [3.64, 9.51, 31.18], [1.86, 6.01, 31.12], [7.08, 3.15, 30.56], [4.12, 3.14, 30.55], [1.86, 9.72, 30.45], [7.17, 0.25, 30.09], [4.02, 0.25, 30.09], [4.02, 5.83, 29.73], [7.17, 5.83, 29.73], [1.87, 4.11, 29.38], [4.12, 8.73, 29.3], [7.06, 8.73, 29.29], [1.87, 0.44, 28.74], [3.67, 3.92, 28.65], [1.87, 7.13, 28.68], [0.06, 3.93, 28.65], [7.4, 7.15, 28.37], [5.6, 3.93, 28.33], [3.8, 7.14, 28.37], [5.59, 10.63, 28.34], [0.36, 2.3, 27.77], [3.37, 2.3, 27.76], [5.59, 6.92, 27.65], [0.3, 5.2, 27.28], [3.44, 5.2, 27.27], [3.42, 10.67, 27.03], [0.31, 10.67, 27.03], [5.59, 1.24, 26.56], [3.36, 7.85, 26.46], [0.37, 7.84, 26.45], [5.6, 5.14, 25.87], [3.79, 1.64, 25.85], [5.59, 9.33, 25.79], [7.39, 1.65, 25.86], [0.07, 9.55, 25.62], [1.87, 1.52, 25.63], [3.66, 9.55, 25.62], [1.87, 6.02, 25.61], [7.04, 3.24, 25.15], [4.16, 3.24, 25.15], [1.86, 9.5, 24.8], [7.16, 0.14, 24.58], [4.03, 0.14, 24.58]], "relaxed_positions_A": [[2.0, 0.17, 6.71], [7.36, 1.75, 7.54], [7.44, 11.16, 8.84], [1.84, 1.85, 8.84], [1.82, 11.13, 10.13], [0.05, 1.94, 11.0], [1.86, 0.0, 12.88], [0.0, 1.86, 13.73], [0.0, 0.0, 15.03], [1.86, 1.86, 15.03], [1.86, 0.0, 16.33], [0.0, 1.86, 17.18], [1.94, 11.17, 19.07], [7.41, 1.8, 19.95], [0.02, 11.17, 21.26], [1.85, 1.92, 21.06], [1.85, 0.14, 22.66], [0.32, 2.0, 23.03], [2.0, 3.9, 6.71], [7.36, 5.47, 7.54], [7.44, 3.71, 8.84], [1.84, 5.58, 8.84], [1.82, 3.67, 10.13], [0.05, 5.67, 11.0], [1.86, 3.73, 12.88], [0.0, 5.59, 13.73], [0.0, 3.73, 15.03], [1.86, 5.59, 15.03], [1.86, 3.73, 16.33], [0.0, 5.59, 17.18], [1.91, 3.91, 19.03], [7.45, 5.6, 19.86], [7.43, 3.75, 21.17], [1.85, 5.61, 21.19], [1.85, 3.65, 22.45], [7.39, 5.84, 23.9], [2.0, 7.63, 6.71], [7.36, 9.2, 7.54], [7.44, 7.44, 8.84], [1.84, 9.3, 8.84], [1.82, 7.4, 10.13], [0.05, 9.4, 11.0], [1.86, 7.46, 12.88], [0.0, 9.32, 13.73], [0.0, 7.46, 15.03], [1.86, 9.32, 15.03], [1.86, 7.46, 16.33], [0.0, 9.32, 17.18], [1.82, 7.47, 19.08], [7.44, 9.31, 19.97], [0.0, 7.43, 21.24], [1.85, 9.31, 21.32], [1.86, 7.47, 22.44], [7.15, 8.96, 23.52], [5.73, 0.17, 6.71], [3.63, 1.75, 7.54], [3.71, 11.16, 8.84], [5.57, 1.85, 8.84], [5.55, 11.13, 10.13], [3.78, 1.94, 11.0], [5.59, 0.0, 12.88], [3.73, 1.86, 13.73], [3.73, 0.0, 15.03], [5.59, 1.86, 15.03], [5.59, 0.0, 16.33], [3.73, 1.86, 17.18], [5.56, 11.15, 19.12], [3.74, 1.8, 19.92], [3.69, 11.16, 21.27], [5.58, 1.85, 21.28], [5.59, 11.12, 22.65], [3.37, 2.0, 23.04], [5.73, 3.9, 6.71], [3.63, 5.47, 7.54], [3.71, 3.71, 8.84], [5.57, 5.58, 8.84], [5.55, 3.67, 10.13], [3.78, 5.67, 11.0], [5.59, 3.73, 12.88], [3.73, 5.59, 13.73], [3.73, 3.73, 15.03], [5.59, 5.59, 15.03], [5.59, 3.73, 16.33], [3.73, 5.59, 17.18], [5.57, 3.74, 19.05], [3.7, 5.57, 19.87], [3.73, 3.76, 21.18], [5.59, 5.56, 21.2], [5.58, 3.7, 22.43], [3.79, 5.84, 23.9], [5.73, 7.63, 6.71], [3.63, 9.2, 7.54], [3.71, 7.44, 8.84], [5.57, 9.3, 8.84], [5.55, 7.4, 10.13], [3.78, 9.4, 11.0], [5.59, 7.46, 12.88], [3.73, 9.32, 13.73], [3.73, 7.46, 15.03], [5.59, 9.32, 15.03], [5.59, 7.46, 16.33], [3.73, 9.32, 17.18], [5.67, 7.47, 19.08], [3.71, 9.34, 19.98], [3.71, 7.43, 21.23], [5.59, 9.26, 21.26], [5.58, 7.39, 22.52], [4.03, 8.96, 23.52], [3.6, 10.93, 43.69], [0.14, 10.93, 43.68], [5.59, 1.82, 43.47], [3.45, 7.85, 43.25], [0.29, 7.85, 43.25], [5.6, 4.86, 42.51], [3.8, 1.43, 42.72], [5.59, 9.61, 42.35], [7.39, 1.43, 42.72], [0.05, 9.43, 42.47], [1.87, 1.8, 42.92], [3.68, 9.43, 42.47], [1.87, 6.19, 42.26], [7.23, 3.25, 41.85], [3.97, 3.25, 41.85], [1.87, 9.78, 41.77], [7.21, 0.5, 41.19], [3.98, 0.49, 41.19], [4.03, 5.9, 41.03], [7.16, 5.9, 41.03], [1.87, 4.23, 40.6], [4.01, 8.76, 40.48], [7.18, 8.76, 40.48], [1.86, 0.36, 39.88], [3.65, 3.89, 39.93], [1.87, 7.09, 39.91], [0.08, 3.89, 39.93], [7.4, 7.13, 39.6], [5.6, 3.94, 39.72], [3.8, 7.13, 39.6], [5.59, 10.59, 39.59], [0.41, 2.32, 38.97], [3.33, 2.33, 38.97], [5.6, 6.96, 38.86], [0.26, 5.21, 38.55], [3.47, 5.21, 38.55], [3.44, 10.8, 38.17], [0.29, 10.79, 38.17], [5.6, 1.33, 37.81], [3.34, 7.9, 37.71], [0.38, 7.9, 37.7], [5.59, 5.03, 37.14], [3.82, 1.53, 37.08], [5.58, 9.52, 37.1], [7.42, 1.54, 37.08], [0.04, 9.51, 36.81], [1.87, 1.53, 36.78], [3.64, 9.51, 36.8], [1.86, 6.01, 36.74], [7.08, 3.14, 36.17], [4.12, 3.14, 36.16], [1.86, 9.71, 36.07], [7.17, 0.25, 35.71], [4.02, 0.25, 35.71], [4.02, 5.84, 35.36], [7.17, 5.84, 35.36], [1.85, 4.13, 35.0], [4.12, 8.73, 34.91], [7.08, 8.74, 34.9], [1.86, 0.42, 34.33], [3.64, 3.91, 34.27], [1.87, 7.12, 34.29], [0.04, 3.91, 34.26], [7.41, 7.13, 33.99], [5.58, 3.92, 33.97], [3.82, 7.13, 33.99], [5.59, 10.63, 33.93], [0.38, 2.31, 33.36], [3.34, 2.31, 33.35], [5.6, 6.92, 33.25], [0.29, 5.2, 32.9], [3.44, 5.21, 32.9], [3.44, 10.8, 32.55], [0.29, 10.79, 32.55], [5.6, 1.33, 32.19], [3.34, 7.9, 32.09], [0.38, 7.9, 32.08], [5.59, 5.03, 31.52], [3.82, 1.53, 31.46], [5.58, 9.52, 31.48], [7.42, 1.54, 31.46], [0.04, 9.51, 31.18], [1.87, 1.53, 31.16], [3.64, 9.51, 31.18], [1.86, 6.01, 31.12], [7.08, 3.14, 30.55], [4.12, 3.14, 30.54], [1.86, 9.71, 30.45], [7.17, 0.25, 30.09], [4.02, 0.25, 30.09], [4.02, 5.82, 29.72], [7.17, 5.82, 29.72], [1.87, 4.1, 29.38], [4.12, 8.72, 29.3], [7.06, 8.72, 29.3], [1.87, 0.42, 28.73], [3.67, 3.92, 28.66], [1.86, 7.16, 28.69], [0.05, 3.92, 28.66], [7.4, 7.15, 28.35], [5.59, 3.91, 28.33], [3.79, 7.15, 28.35], [5.59, 10.65, 28.34], [0.37, 2.3, 27.78], [3.36, 2.3, 27.77], [5.59, 6.94, 27.64], [0.29, 5.21, 27.28], [3.44, 5.21, 27.28], [3.42, 10.67, 27.03], [0.3, 10.67, 27.03], [5.59, 1.27, 26.58], [3.35, 7.84, 26.45], [0.38, 7.84, 26.45], [5.6, 5.15, 25.86], [3.79, 1.65, 25.85], [5.59, 9.32, 25.77], [7.39, 1.65, 25.86], [0.07, 9.55, 25.6], [1.86, 1.54, 25.64], [3.66, 9.55, 25.6], [1.86, 5.95, 25.6], [7.04, 3.25, 25.17], [4.15, 3.25, 25.16], [1.86, 9.51, 24.77], [7.17, 0.14, 24.58], [4.02, 0.14, 24.58]], "largest_force_eV_per_A": 0.064}, "notes_on_the_results": {"warnings": ["The comparison with measurements had no search of the whole zone, and took every spin–orbit shift from r²SCAN, so it doesn't test how the edges of BiOF are found here."]}, "run_times": ["structure search with the learned potential PET-MAD and D3 (234 atoms): 1,096 s on 16 vCPUs (AMD EPYC).", "r²SCAN+rVV10 potentials and edges of a bulk crystal in our DFT code, 2 runs (6 to 36 atoms): 4 to 17 s each on 16 vCPUs (AMD EPYC).", "HSE06 band edges of a bulk crystal in our DFT code (6 atoms): 6 s on 16 vCPUs (AMD EPYC).", "HSE06 band edges of a bulk crystal in our DFT code (36 atoms): 12 s on 60 vCPUs (AMD EPYC).", "r²SCAN+rVV10 relaxation of a slab in our DFT code, 3 runs (108 to 234 atoms): 140 to 412 s each on 16 vCPUs (Intel Xeon).", "r²SCAN+rVV10 single point of a slab in our DFT code, 3 runs (108 to 234 atoms): 84 to 390 s each on 16 vCPUs (Intel Xeon).", "HSE06 band edges of BiOF, at listed points and over the zone, in our DFT code (6 atoms): 12 s on 16 vCPUs (AMD EPYC).", "HSE06 band edges of BiOF over the zone, without and with spin–orbit coupling, each started from r²SCAN, in our DFT code (6 atoms): 38 s on 16 vCPUs (Intel Xeon).", "HSE06 band edges of SrNb₂O₆, at listed points and over the zone, in our DFT code (36 atoms): 35 s on 16 vCPUs (AMD EPYC)."]}